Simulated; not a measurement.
{"formula": "Ba2Sb2As", "space_group": "Immm", "property": "orbital make-up of the electronic states", "method": {"name": "r²SCAN+rVV10, with Löwdin's projections of the states", "program": "our DFT code", "known_error": "In our tests on 61 crystals, our DFT code and VASP agreed within 0.05 eV on a centre and 1 point on a share nine times in ten, but another choice of orbitals often changes a share by 10 to 60% of itself, and typically moves a centre by 0.1 eV, or by 0.3 for an early metal's d and 0.7 for a metal's p."}, "notes": ["Our DFT code projects the states on free atoms' orbitals, made orthogonal by Löwdin's method, and our own script averages over energy, so counts and shares are approximate.", "A shell's centre is the mean energy of the middle 80% of its filled states, over all its element's atoms, and its marks are the means around their 10% and 90% points. Its count includes its share of the bonds, so a formally empty shell has one too.", "Energies are from the Fermi level, and states are counted down to −17 eV. A shell may have gaps between its marks, so its centre is a mean and needn't be a level. Weight in a distant band can pull a mark far out, and the centre too.", "Densities of states are of both spins, and are converged to about 5%, except beside narrow peaks and in dips. Those at the Fermi level are averaged over about 0.1 eV, so beside a steep edge they take in its tail.", "The rest of the states lies in shells that aren't named, such as most elements' outer s, or in no orbital, as between the atoms. Most metals' empty p shells aren't projected on, so their neighbours' counts and shares take in part of that weight.", "The empty d shell of Ba is projected on for the shares, and not for the counts.", "The d shell of Ba is wide enough to take in part of the neighbours' states, so its weight at the Fermi level can be too high.", "These states are calculated without spin–orbit coupling, which would split Ba 5p and Sb 5p."], "structure": {"cell": {"a": 4.4, "b": 7.601, "c": 10.047}, "sites": [["Ba", "4i", 0, 0, 0.2661], ["Sb", "4g", 0, 0.2931, 0], ["As", "2b", 0, 0.5, 0.5]], "relaxed_in": "r²SCAN+rVV10", "starting_structure": "a guess, made by putting other elements into another crystal's structure, and relaxing or resizing it with learned potentials"}, "values": {"filled_shells": {"Ba 5p": {"electrons_per_atom": 6.0, "centre_eV": -13.64, "lower_mark_eV": -13.9, "upper_mark_eV": -13.0}, "Sb 5s": {"electrons_per_atom": 1.8, "centre_eV": -8.74, "lower_mark_eV": -10.5, "upper_mark_eV": -6.2}, "Sb 5p": {"electrons_per_atom": 4.1, "centre_eV": -2.03, "lower_mark_eV": -5.3, "upper_mark_eV": -0.7}, "As 4s": {"electrons_per_atom": 1.9, "centre_eV": -10.27, "lower_mark_eV": -11.4, "upper_mark_eV": -5.9}, "As 4p": {"electrons_per_atom": 3.8, "centre_eV": -2.33, "lower_mark_eV": -5.2, "upper_mark_eV": -0.7}}, "states_at_the_fermi_level_per_eV_per_atom": 0.4, "mean_states_per_eV_per_atom_in_ranges_from_the_fermi_level": {"−1.5 to 0 eV": 0.61, "−0.3 to 0 eV": 0.34, "0 to 0.3 eV": 0.32, "0 to 1.5 eV": 0.36}, "shares_at_the_fermi_level_percent": {"Sb 5p": 52, "Ba 5d": 20, "As 4p": 18, "Sb 5s": 4, "As 4s": 2, "the rest": 4}, "states_at_the_fermi_level_per_eV_per_atom_of_its_element": {"Ba 5d": 0.21, "Sb 5s": 0.038, "Sb 5p": 0.52, "As 4s": 0.037, "As 4p": 0.37}}, "ground_state": {"method": "r²SCAN+rVV10", "program": "our DFT code", "energy_above_hull_meV_per_atom": 125, "magnetic_order": "none"}, "notes_on_the_results": {"notes": ["Within 1.5 eV of the Fermi level the density of states, per eV and atom and averaged over about 0.1 eV, is highest (0.95) at −1.30 eV. It stays above half of that from −2.73 to −0.58 eV, which reaches beyond those 1.5 eV. Within 1.5 eV of the Fermi level it is lowest (0.27) at +0.30 eV."]}, "run_times": {"this_property": ["Our DFT code, r²SCAN+rVV10 single point with density of states, 2 runs (5 atoms, 9×9×9 k-mesh, 17×17×17 k-mesh for the density of states): 29 to 30 s each on 16 vCPUs (AMD EPYC).", "Of these, the runs added for the analysis of the shells (methods run: r²SCAN+rVV10) used 7.7 vCPU-minutes.", "Of these, the runs added for the analysis of the Fermi level (methods run: r²SCAN+rVV10) used 8.0 vCPU-minutes.", "A calculation may also rest on runs that weren't added for it."]}}